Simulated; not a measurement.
{"material": "P-3m1 AgScSe₂(10-14) on P4/nmm BiOF(001)", "family": "junctions of semiconductors and insulators", "design": {"substrate": "BiOF", "film": "AgScSe2", "fit": 1}, "method": "One abrupt interface between two stoichiometric slabs in vacuum, at 0 K, with the film strained to the substrate. Indices are on the axes of each space group's standard setting. Each crystal was relaxed beforehand in r²SCAN+rVV10 in VASP. The learned potential PET-MAD ranked its faces and endings, and with D3 chose the arrangement, and but for magnetic metals and some other magnets set the film's thinning and inner displacements and each slab's far face, which DFT holds as they are. r²SCAN+rVV10 in our DFT code (PAW, 480 eV, dipole correction) relaxed up to 6 Å on each side of the interface, and the same atoms of each slab alone, for up to three pairs of endings. The values are those of the pair with the highest work of separation less the cost of its two cuts, which is the potential's less what the bare slabs gain in DFT. Band edges are those of the unstrained bulk crystals in HSE06, plus any spin–orbit shift, lined up by the atoms' potentials in each slab's middle, and followed to the interface along any field there. The spin–orbit shifts of BiOF are HSE06's own, on that build. They're how far the whole zone's edges move, against the mean potential, when the coupling is turned on. The spin–orbit shifts of AgScSe₂ are from r²SCAN in VASP.", "check_against_measurements": {"summary": "The valence offsets were compared with published measurements on 103 pairs, whatever face was measured, and the conduction offsets on 40, many of them derived from measured gaps. They were 0.91 and 0.93 eV off (root mean square). Half of the valence offsets were within 0.38 eV, but 19 missed by over 1 eV, and the worst by 3.9 eV. Sorted afterwards, those with a face that is said to be made neutral by a partly filled plane, or with a warning of a field, did no better than predicting no change, and those with a gap of over 6 eV were about 1.2 eV off. The work and the dipole are unchecked. About a fifth of the library was added after this comparison: most of its magnets, ordered alloys and semimetals, every crystal of over 24 atoms, and those with Pr, Nd or a noble gas.", "properties": {"valence offset": {"bar": "missed, with a mean error in a change of 0.92 eV, against a bar of 0.35 and 1.76 for predicting no change", "least_change_taken_as_resolved": "0.95 eV"}, "conduction offset": {"bar": "missed, with a mean error in a change of 0.70 eV, against a bar of 0.35 and 1.42 for predicting no change", "least_change_taken_as_resolved": "0.95 eV"}}}, "warnings": ["Nothing tests how far the two crystals would react in time, or whether this interface could be grown. Other faces, endings or oxygen contents can give very different values."], "caution": "Some of these results are doubtful; see the notes after them.", "substrate": {"formula": "BiOF", "space_group": "P4/nmm", "lattice_lengths_A": [3.729, 3.729, 6.179], "face": "(001)", "cells_in_the_ending": 1, "outer_planes_before_relaxing": "F, Bi at 0.8 Å, O₂ at 2.1 Å", "on_the_relaxed_bare_face": "each element's outermost atom lies at a depth of 0.0 Å for F, 0.8 Å for Bi and 2.1 Å for O", "hse06_gap_eV": 4.09, "r2scan_rvv10_gap_without_spin_orbit_coupling_eV": 3.78, "spin_orbit_coupling_included": true, "bare_ionisation_energy_eV": 7.49, "bare_electron_affinity_eV": 3.41}, "film": {"formula": "AgScSe2", "space_group": "P-3m1", "lattice_lengths_A": [3.885, 3.885, 6.591], "face": "(10-14)", "cells_in_the_ending": 1, "outer_planes_before_relaxing": "Se, AgSc at 0.9 Å, Se₂ at 1.6 Å, AgSc at 2.4 Å (the cut goes through a plane of Se₂, and leaves it partly filled, with Se)", "on_the_relaxed_bare_face": "each element's outermost atom lies at a depth of 0.0 Å for Se, 1.0 Å for Sc and 1.1 Å for Ag", "note": "The lattice lengths are the unstrained crystal's, and the bare levels the strained film's.", "hse06_gap_eV": 1.35, "r2scan_rvv10_gap_without_spin_orbit_coupling_eV": 0.91, "spin_orbit_coupling_included": true, "bare_ionisation_energy_eV": 5.14, "bare_electron_affinity_eV": 3.79}, "fit": "1 cell of AgScSe₂(10-14) on 4 of BiOF(001), with [1-210] along [100], in 55.6 Å² and 132 atoms; the film is strained by −0.5% and −4.0% in the plane and +2.2% along its normal", "values": {"valence_offset_eV": 3.26, "conduction_offset_eV": 0.52, "work_of_separation_J_per_m2": 0.62, "shortest_distance_across_A": 2.08, "interface_dipole_eV": 0.9, "alignment": "staggered (type II), with the lower conduction edge in BiOF and the higher valence edge in AgScSe₂"}, "standard_errors": {}, "definitions": {"valence_offset_eV": "The film's valence edge less the substrate's.", "conduction_offset_eV": "The film's conduction edge less the substrate's.", "work_of_separation_J_per_m2": "The energy to part the interface into two relaxed slabs, with the film still strained.", "shortest_distance_across_A": "The shortest distance between an atom of the substrate and one of the film.", "interface_dipole_eV": "How far joining raises the film's levels against the substrate's, from where a common vacuum level puts them."}, "search": ["the learned potential PET-MAD, with D3's dispersion, relaxed 32 placings, and has a work of separation of 0.73 J/m² for this one", "BiOF ends, before relaxing and in one cell of its face, in F, Bi at 0.8 Å, O₂ at 2.1 Å", "AgScSe₂ ends, before relaxing and in one cell of its face, in Se, AgSc at 0.9 Å, Se₂ at 1.6 Å, AgSc at 2.4 Å (the cut goes through a plane of Se₂, and leaves it partly filled, with Se)"], "other_endings": [], "bonding": "shortest distance across 2.08 Å (Sc–F, the film's atom first); contacts within 1.17 times their covalent radii and 0.7 Å of both atoms' shortest: Sc–F 1.8 per nm² at 2.08 Å, Ag–F 1.8 per nm² at 2.32 Å, Se–Bi 1.8 per nm² at 2.87 Å", "structure": {"cell_A": [[3.729, 0.0, 0.0], [0.0, 14.916, 0.0], [0.0, 0.0, 56.0]], "symbols": "F Bi O O Bi F F Bi O O Bi F F Bi O O Bi F F Bi O O Bi F F Bi O O Bi F F Bi O O Bi F F Bi O O Bi F F Bi O O Bi F F Bi O O Bi F F Bi O O Bi F F Bi O O Bi F F Bi O O Bi F Se Ag Sc Se Se Ag Sc Se Se Ag Sc Se Se Ag Sc Se Se Ag Sc Se Se Ag Sc Se Se Ag Sc Se Se Ag Sc Se Se Ag Sc Se Se Ag Sc Se Se Ag Sc Se Se Ag Sc Se Se Ag Sc Se Se Ag Sc Se Se Ag Sc Se", "substrate_atoms": 72, "positions_from_the_learned_potential_A": [[2.0, 0.17, 7.51], [3.63, 1.75, 8.33], [3.71, 14.89, 9.64], [1.84, 1.85, 9.64], [1.82, 14.86, 10.93], [0.05, 1.94, 11.8], [1.86, 0.0, 13.68], [0.0, 1.86, 14.53], [0.0, 0.0, 15.83], [1.86, 1.86, 15.83], [1.86, 0.0, 17.12], [0.0, 1.86, 17.97], [1.93, 0.03, 19.95], [3.7, 1.77, 20.77], [3.73, 14.87, 22.11], [1.86, 1.78, 22.07], [1.82, 14.88, 23.39], [0.13, 1.83, 24.2], [2.0, 3.9, 7.51], [3.63, 5.47, 8.33], [3.71, 3.71, 9.64], [1.84, 5.58, 9.64], [1.82, 3.67, 10.93], [0.05, 5.67, 11.8], [1.86, 3.73, 13.68], [0.0, 5.59, 14.53], [0.0, 3.73, 15.83], [1.86, 5.59, 15.83], [1.86, 3.73, 17.12], [0.0, 5.59, 17.97], [1.92, 3.65, 19.95], [3.7, 5.4, 20.79], [3.73, 3.63, 22.12], [1.85, 5.48, 22.09], [1.82, 3.55, 23.43], [0.06, 5.14, 24.58], [2.0, 7.63, 7.51], [3.63, 9.2, 8.33], [3.71, 7.44, 9.64], [1.84, 9.3, 9.64], [1.82, 7.4, 10.93], [0.05, 9.4, 11.8], [1.86, 7.46, 13.68], [0.0, 9.32, 14.53], [0.0, 7.46, 15.83], [1.86, 9.32, 15.83], [1.86, 7.46, 17.12], [0.0, 9.32, 17.97], [1.88, 7.76, 19.82], [3.7, 9.29, 20.6], [3.71, 7.41, 21.85], [1.85, 9.4, 21.92], [1.84, 7.55, 23.17], [0.03, 9.23, 23.9], [2.0, 11.36, 7.51], [3.63, 12.93, 8.33], [3.71, 11.16, 9.64], [1.84, 13.03, 9.64], [1.82, 11.13, 10.93], [0.05, 13.12, 11.8], [1.86, 11.19, 13.68], [0.0, 13.05, 14.53], [0.0, 11.19, 15.83], [1.86, 13.05, 15.83], [1.86, 11.19, 17.12], [0.0, 13.05, 17.97], [1.91, 11.33, 19.91], [3.69, 13.02, 20.77], [3.72, 11.22, 22.08], [1.86, 13.03, 22.12], [1.84, 11.09, 23.3], [0.07, 13.24, 24.39], [1.94, 1.75, 48.49], [0.07, 10.87, 47.4], [0.07, 3.25, 47.44], [0.07, 13.45, 47.12], [1.93, 5.13, 46.89], [1.93, 7.57, 46.03], [1.94, 0.26, 46.33], [1.94, 10.27, 45.61], [0.07, 1.89, 45.2], [0.06, 4.73, 44.75], [0.07, 12.19, 44.69], [0.07, 7.43, 43.96], [1.94, 13.8, 43.82], [1.93, 1.68, 43.13], [1.94, 9.1, 43.08], [1.94, 4.41, 42.54], [0.07, 10.81, 42.26], [0.07, 13.57, 41.64], [0.07, 6.11, 41.64], [0.07, 1.4, 41.02], [1.94, 7.8, 40.75], [1.93, 10.56, 40.13], [1.94, 3.1, 40.13], [1.94, 13.31, 39.51], [0.07, 4.8, 39.24], [0.07, 7.55, 38.62], [0.07, 0.09, 38.62], [0.07, 10.3, 38.0], [1.94, 1.79, 37.72], [1.93, 4.55, 37.11], [1.94, 12.0, 37.11], [1.94, 7.3, 36.49], [0.07, 13.7, 36.21], [0.07, 1.54, 35.6], [0.07, 8.99, 35.6], [0.07, 4.29, 34.98], [1.94, 10.69, 34.7], [1.93, 13.45, 34.08], [1.94, 5.99, 34.08], [1.94, 1.28, 33.46], [0.07, 7.68, 33.19], [0.07, 10.44, 32.57], [0.07, 2.98, 32.57], [0.07, 13.19, 31.95], [1.94, 4.67, 31.67], [1.93, 7.4, 31.07], [1.93, 14.89, 31.1], [1.94, 10.28, 30.49], [0.07, 1.66, 30.24], [0.07, 4.35, 29.42], [0.07, 11.88, 29.46], [0.07, 7.1, 29.06], [1.94, 13.69, 28.54], [1.93, 1.39, 28.1], [1.93, 8.85, 28.2], [1.94, 3.82, 27.28], [0.07, 10.48, 27.19], [0.08, 13.1, 26.63], [0.07, 5.61, 26.57], [1.94, 7.38, 26.06]], "relaxed_positions_A": [[2.0, 0.17, 7.51], [3.63, 1.75, 8.33], [3.71, 14.89, 9.64], [1.84, 1.85, 9.64], [1.82, 14.86, 10.93], [0.05, 1.94, 11.8], [1.86, 0.0, 13.68], [0.0, 1.86, 14.53], [0.0, 0.0, 15.83], [1.86, 1.86, 15.83], [1.86, 0.0, 17.12], [0.0, 1.86, 17.97], [1.88, -0.02, 19.91], [3.73, 1.8, 20.76], [3.74, 14.89, 22.08], [1.88, 1.8, 22.05], [1.84, 14.89, 23.37], [0.09, 1.84, 24.12], [2.0, 3.9, 7.51], [3.63, 5.47, 8.33], [3.71, 3.71, 9.64], [1.84, 5.58, 9.64], [1.82, 3.67, 10.93], [0.05, 5.67, 11.8], [1.86, 3.73, 13.68], [0.0, 5.59, 14.53], [0.0, 3.73, 15.83], [1.86, 5.59, 15.83], [1.86, 3.73, 17.12], [0.0, 5.59, 17.97], [1.88, 3.64, 19.89], [3.73, 5.44, 20.77], [3.74, 3.65, 22.08], [1.87, 5.48, 22.05], [1.84, 3.59, 23.41], [0.06, 5.18, 24.5], [2.0, 7.63, 7.51], [3.63, 9.2, 8.33], [3.71, 7.44, 9.64], [1.84, 9.3, 9.64], [1.82, 7.4, 10.93], [0.05, 9.4, 11.8], [1.86, 7.46, 13.68], [0.0, 9.32, 14.53], [0.0, 7.46, 15.83], [1.86, 9.32, 15.83], [1.86, 7.46, 17.12], [0.0, 9.32, 17.97], [1.86, 7.73, 19.79], [3.73, 9.32, 20.6], [3.72, 7.42, 21.83], [1.87, 9.42, 21.9], [1.86, 7.57, 23.17], [0.02, 9.22, 23.86], [2.0, 11.36, 7.51], [3.63, 12.93, 8.33], [3.71, 11.16, 9.64], [1.84, 13.03, 9.64], [1.82, 11.13, 10.93], [0.05, 13.12, 11.8], [1.86, 11.19, 13.68], [0.0, 13.05, 14.53], [0.0, 11.19, 15.83], [1.86, 13.05, 15.83], [1.86, 11.19, 17.12], [0.0, 13.05, 17.97], [1.87, 11.31, 19.86], [3.73, 13.05, 20.75], [3.73, 11.23, 22.05], [1.87, 13.05, 22.09], [1.86, 11.14, 23.28], [0.05, 13.23, 24.33], [1.93, 1.76, 48.47], [0.07, 10.88, 47.38], [0.07, 3.26, 47.42], [0.07, 13.46, 47.1], [1.93, 5.14, 46.87], [1.93, 7.58, 46.01], [1.94, 0.27, 46.31], [1.94, 10.28, 45.59], [0.07, 1.89, 45.18], [0.06, 4.73, 44.73], [0.07, 12.19, 44.67], [0.07, 7.43, 43.94], [1.93, 13.81, 43.79], [1.93, 1.69, 43.11], [1.93, 9.11, 43.06], [1.93, 4.42, 42.52], [0.07, 10.82, 42.24], [0.07, 13.58, 41.62], [0.07, 6.12, 41.62], [0.07, 1.41, 41.0], [1.93, 7.81, 40.73], [1.93, 10.57, 40.11], [1.93, 3.11, 40.11], [1.93, 13.32, 39.49], [0.07, 4.8, 39.21], [0.07, 7.56, 38.6], [0.07, 0.1, 38.6], [0.07, 10.31, 37.98], [1.93, 1.79, 37.7], [1.93, 4.55, 37.09], [1.93, 12.01, 37.09], [1.93, 7.3, 36.47], [0.07, 13.7, 36.19], [0.07, 1.55, 35.57], [0.07, 9.0, 35.57], [0.07, 4.3, 34.96], [1.93, 10.7, 34.68], [1.93, 13.45, 34.06], [1.93, 5.99, 34.06], [1.93, 1.29, 33.44], [0.07, 7.69, 33.17], [0.07, 10.45, 32.55], [0.07, 2.99, 32.55], [0.07, 13.2, 31.93], [1.93, 4.68, 31.65], [1.93, 7.4, 31.07], [1.93, 14.92, 31.09], [1.93, 10.24, 30.48], [0.07, 1.68, 30.18], [0.07, 4.34, 29.39], [0.07, 11.86, 29.49], [0.07, 7.06, 29.04], [1.93, 13.68, 28.53], [1.93, 1.36, 28.03], [1.93, 8.82, 28.18], [1.93, 3.77, 27.16], [0.07, 10.46, 27.18], [0.07, 13.06, 26.64], [0.07, 5.59, 26.54], [1.94, 7.35, 26.03]], "largest_force_eV_per_A": 0.045}, "notes_on_the_results": {"warnings": ["In the slab of AgScSe₂, the elements' potentials have shifted from the bulk's by amounts that differ by 0.27 eV, and their mean places its edges.", "AgScSe₂'s bare levels, and so the dipole, are those of its partly filled plane, and may be far from a real surface's. So may the line-up, where the crystals hardly bond.", "The comparison with measurements had no search of the whole zone, and took every spin–orbit shift from r²SCAN, so it doesn't test how the edges of BiOF are found here."]}, "run_times": ["structure search with the learned potential PET-MAD and D3 (132 atoms): 472 s on 16 vCPUs (AMD EPYC).", "r²SCAN+rVV10 potentials and edges of a bulk crystal in our DFT code, 2 runs (4 to 6 atoms): 3 to 4 s each on 16 vCPUs (AMD EPYC).", "HSE06 band edges of a bulk crystal in our DFT code, 2 runs (4 to 6 atoms): 6 to 14 s each on 16 vCPUs (AMD EPYC).", "r²SCAN+rVV10 relaxation of a slab in our DFT code, 3 runs (60 to 132 atoms): 31 to 472 s each on 16 vCPUs (AMD EPYC).", "r²SCAN+rVV10 single point of a slab in our DFT code, 3 runs (60 to 132 atoms): 34 to 218 s each on 16 vCPUs (AMD EPYC, Intel Xeon).", "HSE06 band edges of BiOF, at listed points and over the zone, in our DFT code (6 atoms): 12 s on 16 vCPUs (AMD EPYC).", "HSE06 band edges of BiOF over the zone, without and with spin–orbit coupling, each started from r²SCAN, in our DFT code (6 atoms): 38 s on 16 vCPUs (Intel Xeon).", "HSE06 band edges of AgScSe₂, at listed points and over the zone, in our DFT code (4 atoms): 13 s on 16 vCPUs (Intel Xeon)."]}